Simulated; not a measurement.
{"formula": "Co2ZnGa5", "space_group": "P4_2/m", "property": "magnetic ordering temperature, exchange couplings and magnons", "method": {"name": "r²SCAN linear response, with a classical Monte Carlo", "program": "The DFT code and UppASD 6.0.2"}, "notes": ["The spins are turned slightly, with all the electrons free to relax, and the energy is mapped on E = −Σ J e·e over pairs of unit vectors, so a positive J favours parallel spins.", "The Curie–Weiss temperature is much rougher than an ordering temperature, and can have the wrong sign where couplings compete.", "A coupling's neighbours are the number of such pairs that an atom of its first site has, on average."], "caution": "Some of these results are doubtful; see the notes after them.", "structure": {"cell": {"a": 6.22, "c": 6.288}, "sites": [["Co", "4j", 0.1588, 0.3525, 0], ["Zn", "2a", 0, 0, 0], ["Ga", "2b", 0.5, 0.5, 0], ["Ga", "8k", 0.148, 0.6633, 0.2394]], "relaxed_in": "r²SCAN", "starting_structure": "a guess, made by putting other elements into another crystal's structure, and relaxing or resizing it with learned potentials"}, "values": {"curie_temperature_K": 144, "mean_field_temperature_K": 179, "curie_weiss_temperature_K": 179, "model_keeps_the_order": true, "magnon_bandwidth_meV": 275, "spin_wave_stiffness_meV_Å2": 794, "exchange_stiffness_pJ_per_m": 2.4, "mean_spins_with_what_they_induce_μB": {"Co": 0.45}, "chief_couplings": [{"pair": "Co–Co", "distance_Å": 2.7, "neighbours": 1, "J_meV": 10.3}, {"pair": "Co–Co", "distance_Å": 4.54, "neighbours": 4, "J_meV": 3.2}, {"pair": "Co–Co", "distance_Å": 4.63, "neighbours": 4, "J_meV": 3.4}, {"pair": "Co–Co", "distance_Å": 4.63, "neighbours": 1, "J_meV": 0.6}, {"pair": "Co–Co", "distance_Å": 6.1, "neighbours": 1, "J_meV": 3.4}, {"pair": "Co–Co", "distance_Å": 6.65, "neighbours": 4, "J_meV": 0.34}, {"pair": "Co–Co", "distance_Å": 7.92, "neighbours": 2, "J_meV": 0.7}]}, "ground_state": {"method": "r²SCAN", "program": "dft", "energy_above_hull_meV_per_atom": 0, "magnetic_order": "ferromagnetic"}, "notes_on_the_results": {"notes": ["In this calculation it is a metal.", "All of one atom's couplings add up to: Co +46.4 meV. The model fades them out between 12 and 24 Å, and each sum is of the faded ones, though the chief couplings are given whole.", "In the model this order is stable against every small turn, so no spiral, canting or other order lies lower.", "Moments this small change their size as they turn, which the model leaves out, so the temperatures may be wrong by a factor of two or more.", "The magnons are from linear spin-wave theory without anisotropy. The higher magnons would be broadened by the electrons' spin flips. The model holds these small moments at a fixed size, so its magnons may be far off.", "The response is on a k-mesh of 384 points, with a smearing of 0.1 eV.", "A metal's distant couplings converge slowly. In our test on 142 metals of up to 16 atoms, by the force theorem, a k-mesh 1.5 times as fine, with the couplings faded out by 36 Å, changed the mean-field temperature by a median 1%. It changed those stiffnesses and magnon speeds that we would give as values by a median 3%, and one in ten by over 14%, and it reversed the order's stability against small turns in 9 of the metals.", "The remaining notes are on the crystal's structure and ground state.", "DFT often gives a metal weak moments that the real one lacks, so this one's may not be real."]}, "run_times": {"this_property": ["r²SCAN single point (16 atoms, 54 k-points, spin-polarised, light settings): 12 s on 4 vCPUs (AMD EPYC).", "r²SCAN single point with exchange couplings (16 atoms, 384 k-points, spin-polarised): 2.6 min on 16 vCPUs (AMD EPYC).", "UppASD, classical Heisenberg Monte Carlo temperature scan with the model's ground state and spin waves (4 spins and 1,948 couplings per cell, supercells of some thousands of spins): 7.1 min on 2 vCPUs (AMD EPYC).", "Together these used 57 vCPU-minutes."]}}